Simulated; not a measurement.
{"series": "Adsorption of O2 on bare oxides", "what_changes": "the oxide", "about": "These values are gathered from the members' own records, and the series may have further members that aren't given here. A pair of members is compared in the methods that have both. The methods disagree on it if two put it in opposite orders, each by more than any stated margin, and it's otherwise too close to tell if one is within that margin. Signs are counted likewise. A percentage is null where the mean size is within the margin. Agreement between methods doesn't show that they're right.", "quantities": [{"quantity": "adsorption energy, in eV", "methods_and_checks": ["Plane-wave PAW DFT, with one adsorbate in a periodic slab's cell. A learned potential proposed the poses, r²SCAN+rVV10 relaxed the best, and the other functionals took its lowest structure, which they relaxed again on metals and left as it was elsewhere, so another form may be lower in them. Each value is for the lowest structure found in which the adsorbate stays whole, counted from the clean slab and the free adsorbate, and is negative for binding. A member that reacted in every start, or in effect in its lowest structure, is missing. Reactions weren't searched for and no barrier was calculated, so a member with no remark on a lower product may be only metastable too. Members can also differ in their cell, as each one's coverage shows, and unlike surfaces in their slab's thickness and in how fully they're ended."], "members": [{"member": "bare MgO(100)", "note": "0.7 per nm²; O partly bonded to the surface's Mg at 2.57 Å; its class is unchecked against measurements", "r²SCAN+rVV10": -0.16, "rev-vdW-DF2": -0.1, "RPBE-D3": -0.09, "HSE06-D3": -0.13, "ωB97M-V": -0.13}, {"member": "bare α-Al₂O₃(0001)", "note": "0.7 per nm²; O bonded to the surface's Al at 2.15 Å; its class is unchecked against measurements", "r²SCAN+rVV10": -0.32, "rev-vdW-DF2": -0.27, "RPBE-D3": -0.19, "HSE06-D3": -0.23, "ωB97M-V": -0.26}, {"member": "bare α-quartz SiO₂(0001), closed by siloxane bridges", "note": "0.7 per nm²; no bond to the surface; its class is unchecked against measurements", "r²SCAN+rVV10": -0.12, "rev-vdW-DF2": -0.1, "RPBE-D3": -0.1, "HSE06-D3": -0.1, "ωB97M-V": -0.11}, {"member": "bare anatase TiO₂(101)", "note": "0.9 per nm²; O bonded to the surface's Ti at 2.59 Å; its class is unchecked against measurements", "r²SCAN+rVV10": -0.25, "rev-vdW-DF2": -0.17, "RPBE-D3": -0.09, "HSE06-D3": -0.17, "ωB97M-V": -0.22}, {"member": "bare NiO(100)", "note": "0.7 per nm²; O bonded to the surface's Ni at 1.96 Å; its class is unchecked against measurements", "r²SCAN+rVV10": -0.51, "rev-vdW-DF2": -0.69, "RPBE-D3": -0.44, "HSE06-D3": -0.01}, {"member": "bare Cu₂O(111)", "note": "0.8 per nm²; O bonded to the surface's Cu at 1.89 Å; counted from another form of the clean slab, 0.11 eV below its first in r²SCAN+rVV10; its class is unchecked against measurements", "r²SCAN+rVV10": -0.89, "rev-vdW-DF2": -0.74, "RPBE-D3": -0.34, "HSE06-D3": 0.19, "ωB97M-V": 0.52}, {"member": "bare wurtzite ZnO(10-10)", "note": "0.7 per nm²; O partly bonded to the surface's Zn at 2.40 Å; its class is unchecked against measurements", "r²SCAN+rVV10": -0.26, "rev-vdW-DF2": -0.16, "RPBE-D3": -0.13, "HSE06-D3": -0.14, "ωB97M-V": -0.19}, {"member": "bare β-Ga₂O₃(010)", "note": "0.7 per nm²; O bonded to the surface's Ga at 1.97 Å; counted from a metastable form of the clean slab; on a denser k-mesh than usual; this state may have a partly filled band, so its energy may depend more than usual on the coverage; its class is unchecked against measurements; its own record has a doubt", "r²SCAN+rVV10": -0.42, "rev-vdW-DF2": -0.45, "RPBE-D3": -0.19}, {"member": "bare bixbyite Y₂O₃(111)", "note": "0.5 per nm²; O bonded to the surface's Y at 2.71 Å; its class is unchecked against measurements", "r²SCAN+rVV10": -0.34, "rev-vdW-DF2": -0.35, "RPBE-D3": -0.18, "HSE06-D3": -0.1, "ωB97M-V": -0.12}, {"member": "bare monoclinic ZrO₂(-111)", "note": "0.8 per nm²; O bonded to the surface's Zr at 2.63 Å; its class is unchecked against measurements", "r²SCAN+rVV10": -0.28, "rev-vdW-DF2": -0.2, "RPBE-D3": -0.09, "HSE06-D3": -0.19, "ωB97M-V": -0.25}, {"member": "bare α-MoO₃(010)", "note": "0.8 per nm²; no bond to the surface; its class is unchecked against measurements", "r²SCAN+rVV10": -0.14, "rev-vdW-DF2": -0.08, "RPBE-D3": -0.06, "HSE06-D3": -0.07, "ωB97M-V": -0.12}, {"member": "bare bixbyite In₂O₃(111)", "note": "0.6 per nm²; no bond to the surface; its class is unchecked against measurements", "r²SCAN+rVV10": -0.27, "rev-vdW-DF2": -0.17, "RPBE-D3": -0.14, "HSE06-D3": -0.16, "ωB97M-V": -0.22}, {"member": "bare rutile SnO₂(110)", "note": "0.8 per nm²; O partly bonded to the surface's Sn at 2.55 Å; its class is unchecked against measurements", "r²SCAN+rVV10": -0.34, "rev-vdW-DF2": -0.23, "RPBE-D3": -0.13, "HSE06-D3": -0.23, "ωB97M-V": -0.31}, {"member": "bare hexagonal La₂O₃(0001)", "note": "0.8 per nm²; O bonded to the surface's La at 3.01 Å; its class is unchecked against measurements", "r²SCAN+rVV10": -0.17, "rev-vdW-DF2": -0.12, "RPBE-D3": -0.07, "HSE06-D3": -0.14, "ωB97M-V": -0.15}, {"member": "bare monoclinic HfO₂(-111)", "note": "0.8 per nm²; O bonded to the surface's Hf at 2.58 Å; its class is unchecked against measurements", "r²SCAN+rVV10": -0.3, "rev-vdW-DF2": -0.21, "RPBE-D3": -0.09, "HSE06-D3": -0.19, "ωB97M-V": -0.26}, {"member": "bare monoclinic WO₃(001)", "note": "0.9 per nm²; O partly bonded to the surface's W at 2.72 Å; its class is unchecked against measurements", "r²SCAN+rVV10": -0.29, "rev-vdW-DF2": -0.2, "RPBE-D3": -0.12, "HSE06-D3": -0.19, "ωB97M-V": -0.25}], "agreement": {"margin": 0.05, "all methods": {"on_each_member's_sign": {"agree": 14, "disagree": 1, "too_close_to_tell": 1}, "on_each_pair's_order": {"agree": 22, "disagree": 35, "too_close_to_tell": 63}}, "rev-vdW-DF2 against r²SCAN+rVV10": {"on_each_member's_sign": {"agree": 16, "disagree": 0}, "on_each_pair's_order": {"agree": 83, "disagree": 0, "too_close_to_tell": 37}, "mean_difference": 0.0513, "mean_absolute_difference_as_percent_of_the_mean_size": 24.9, "mean_absolute_difference_in_changes_between_members_as_percent_of_their_mean_size": 42.5}, "RPBE-D3 against r²SCAN+rVV10": {"on_each_member's_sign": {"agree": 16, "disagree": 0}, "on_each_pair's_order": {"agree": 57, "disagree": 1, "too_close_to_tell": 62}, "mean_difference": 0.163, "mean_absolute_difference_as_percent_of_the_mean_size": 51.6, "mean_absolute_difference_in_changes_between_members_as_percent_of_their_mean_size": 62.9}, "HSE06-D3 against r²SCAN+rVV10": {"on_each_member's_sign": {"agree": 13, "disagree": 1, "too_close_to_tell": 1}, "on_each_pair's_order": {"agree": 27, "disagree": 30, "too_close_to_tell": 48}, "mean_difference": 0.185, "mean_absolute_difference_as_percent_of_the_mean_size": 59.9, "mean_absolute_difference_in_changes_between_members_as_percent_of_their_mean_size": 122.5}, "ωB97M-V against r²SCAN+rVV10": {"on_each_member's_sign": {"agree": 13, "disagree": 1}, "on_each_pair's_order": {"agree": 36, "disagree": 17, "too_close_to_tell": 38}, "mean_difference": 0.147, "mean_absolute_difference_as_percent_of_the_mean_size": 49.9, "mean_absolute_difference_in_changes_between_members_as_percent_of_their_mean_size": 139.2}}}]}